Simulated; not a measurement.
{"material": "F-43m InP(111)B on R-3c Al₂O₃(0001)", "family": "junctions of semiconductors and insulators", "design": {"substrate": "Al2O3", "film": "InP", "fit": 1}, "method": "One abrupt interface between two stoichiometric slabs in vacuum, at 0 K, with the film strained to the substrate. Indices are on the axes of each space group's standard setting. Each crystal was relaxed beforehand in r²SCAN+rVV10 in VASP. The learned potential PET-MAD ranked its faces and endings, and with D3 chose the arrangement, and but for magnetic metals and some other magnets set the film's thinning and inner displacements and each slab's far face, which DFT holds as they are. r²SCAN+rVV10 in our DFT code (PAW, 480 eV, dipole correction) relaxed up to 6 Å on each side of the interface, and the same atoms of each slab alone, for up to three pairs of endings. The values are those of the pair with the highest work of separation less the cost of its two cuts, which is the potential's less what the bare slabs gain in DFT. Band edges are those of the unstrained bulk crystals in HSE06, plus any spin–orbit shift from r²SCAN in VASP, lined up by the atoms' potentials in each slab's middle, and followed to the interface along any field there.", "check_against_measurements": {"summary": "The valence offsets were compared with published measurements on 103 pairs, whatever face was measured, and the conduction offsets on 40, many of them derived from measured gaps. They were 0.91 and 0.93 eV off (root mean square). Half of the valence offsets were within 0.38 eV, but 19 missed by over 1 eV, and the worst by 3.9 eV. Sorted afterwards, those with a face that is said to be made neutral by a partly filled plane, or with a warning of a field, did no better than predicting no change, and those with a gap of over 6 eV were about 1.2 eV off. The work and the dipole are unchecked. About a fifth of the library was added after this comparison: most of its magnets, ordered alloys and semimetals, every crystal of over 24 atoms, and those with Pr, Nd or a noble gas.", "properties": {"valence offset": {"bar": "missed, with a mean error in a change of 0.92 eV, against a bar of 0.35 and 1.76 for predicting no change", "least_change_taken_as_resolved": "0.95 eV"}, "conduction offset": {"bar": "missed, with a mean error in a change of 0.70 eV, against a bar of 0.35 and 1.42 for predicting no change", "least_change_taken_as_resolved": "0.95 eV"}}}, "known_limit": "Our DFT code often warns that a k-mesh, which is shifted off Γ, lacks the crystal's symmetry. For 107 bulk crystals with that warning, the HSE06 gaps were within 0.1 eV of VASP's. Its effect on the slabs is untested.", "warnings": ["Nothing tests how far the two crystals would react in time, or whether this interface could be grown. Other faces, endings or oxygen contents can give very different values."], "caution": "Some of these results are doubtful; see the notes after them.", "substrate": {"formula": "Al2O3", "space_group": "R-3c", "lattice_lengths_A": [4.749, 4.749, 12.952], "face": "(0001)", "cells_in_the_ending": 1, "outer_planes_before_relaxing": "Al, O₃ at 0.8 Å, Al at 1.7 Å, Al at 2.2 Å", "on_the_relaxed_bare_face": "each element's outermost atom lies at a depth of 0.0 Å for Al and 0.2 Å for O", "hse06_gap_eV": 8.2, "r2scan_rvv10_gap_without_spin_orbit_coupling_eV": 7.18, "spin_orbit_coupling_included": false, "bare_ionisation_energy_eV": 7.6, "bare_electron_affinity_eV": -0.59}, "film": {"formula": "InP", "space_group": "F-43m", "lattice_lengths_A": [5.886, 5.886, 5.886], "face": "(111)B", "cells_in_the_ending": 4, "outer_planes_before_relaxing": "In, P₄ at 2.5 Å", "on_the_relaxed_bare_face": "each element's outermost atom lies at a depth of 0.0 Å for In and 1.0 Å for P", "note": "The lattice lengths are the unstrained crystal's, and the bare levels the strained film's.", "hse06_gap_eV": 1.38, "r2scan_rvv10_gap_without_spin_orbit_coupling_eV": 1.06, "spin_orbit_coupling_included": true, "bare_ionisation_energy_eV": 5.03, "bare_electron_affinity_eV": 3.65}, "fit": "4 cells of InP(111)B on 3 of Al₂O₃(0001), with [1-10] along [10-10], in 58.6 Å² and 176 atoms; the film is strained by −1.2% and −1.2% in the plane and +0.8% along its normal", "values": {"valence_offset_eV": 2.38, "conduction_offset_eV": -4.44, "work_of_separation_J_per_m2": 1.2, "shortest_distance_across_A": 2.1, "interface_dipole_eV": -0.2, "alignment": "straddling (type I), with the lower conduction edge in InP and the higher valence edge in InP"}, "standard_errors": {}, "definitions": {"valence_offset_eV": "The film's valence edge less the substrate's.", "conduction_offset_eV": "The film's conduction edge less the substrate's.", "work_of_separation_J_per_m2": "The energy to part the interface into two relaxed slabs, with the film still strained.", "shortest_distance_across_A": "The shortest distance between an atom of the substrate and one of the film.", "interface_dipole_eV": "How far joining raises the film's levels against the substrate's, from where a common vacuum level puts them."}, "search": ["the learned potential PET-MAD, with D3's dispersion, relaxed 32 placings of 2 pairs of endings, and has a work of separation of 1.20 J/m² for this one", "Al₂O₃ ends, before relaxing and in one cell of its face, in Al, O₃ at 0.8 Å, Al at 1.7 Å, Al at 2.2 Å", "InP(111)B is made neutral by a partly filled outer plane, and ends, before relaxing and in 4 cells of its face, in In, P₄ at 2.5 Å"], "other_endings": ["in the same DFT with InP ending in P₃, In₄ at 0.8 Å, which ranks 0.84 J/m² behind: valence offset +0.30 eV, conduction offset −6.51 eV, dipole −0.94 eV and work of separation 0.49 J/m², with a bare ionisation energy of 6.36 eV for InP and P–Al nearest across (its joined cell's furthest atom, of Al, moved 0.50 Å; less sure, for next to no gap in the joined cell and states deep in a bare slab's gap)"], "bonding": "shortest distance across 2.10 Å (In–O, the film's atom first); contacts within 1.17 times their covalent radii and 0.7 Å of both atoms' shortest: In–O 5.1 per nm² at 2.10 Å, P–Al 5.1 per nm² at 2.50 Å", "structure": {"cell_A": [[0.0, 8.226, 0.0], [-7.124, -4.113, 0.0], [0.0, 0.0, 53.76]], "symbols": "Al O O O Al Al O O O Al Al O O O Al Al O O O Al Al O O O Al Al O O O Al Al O O O Al Al O O O Al Al O O O Al Al O O O Al Al O O O Al Al O O O Al Al O O O Al Al O O O Al Al O O O Al Al O O O Al Al O O O Al Al O O O Al Al O O O Al Al O O O Al Al O O O Al Al O O O Al Al O O O Al Al O O O Al In In In P P P P In In In In P P P P In In In In P P P P In In In In P P P P In In In In P P P P In In In In P P P P In In In In P P P P In", "substrate_atoms": 120, "positions_from_the_learned_potential_A": [[-4.75, 2.74, 7.29], [-3.95, 1.27, 7.48], [-3.87, 4.17, 7.48], [-1.68, 2.78, 7.48], [-2.37, 1.37, 8.36], [-7.12, 4.11, 8.63], [-3.11, 0.09, 9.63], [-0.9, 1.37, 9.63], [-3.11, 2.65, 9.63], [-4.75, 2.74, 10.5], [-2.37, 1.37, 10.96], [-4.02, 4.0, 11.8], [-6.2, 2.74, 11.8], [-4.02, 1.48, 11.8], [-2.37, 4.11, 12.64], [-4.75, 2.74, 13.12], [-3.1, 2.85, 13.96], [-5.67, 4.11, 13.96], [-0.73, 1.26, 13.96], [-2.37, 1.37, 14.8], [-4.75, 0.0, 15.28], [-1.65, 2.63, 16.12], [-3.83, 1.37, 16.12], [-1.65, 0.11, 16.12], [-4.75, 2.74, 16.96], [-2.37, 1.37, 17.44], [-5.48, 1.48, 18.28], [-3.29, 2.74, 18.28], [-5.48, 4.0, 18.28], [-2.36, 4.12, 19.12], [-4.74, 2.72, 19.61], [-4.0, 1.25, 20.44], [-3.85, 4.14, 20.46], [-1.67, 2.84, 20.44], [-2.37, 1.37, 21.46], [-4.76, -0.03, 21.72], [-3.2, 0.08, 22.61], [-0.85, 1.31, 22.61], [-3.08, 2.73, 22.61], [-4.69, 2.49, 23.2], [-7.12, -1.37, 7.29], [-6.32, -2.84, 7.48], [-6.25, 0.06, 7.48], [-4.05, -1.33, 7.48], [-4.75, 5.48, 8.36], [-2.37, 4.11, 8.63], [-5.49, 4.2, 9.63], [-3.27, 5.48, 9.63], [-5.49, -1.46, 9.63], [-7.12, -1.37, 10.5], [-4.75, -2.74, 10.96], [-6.4, -0.11, 11.8], [-1.45, 2.74, 11.8], [-6.4, -2.63, 11.8], [-4.75, -0.0, 12.64], [-7.12, -1.37, 13.12], [-5.48, -1.26, 13.96], [-0.92, 4.11, 13.96], [-3.1, 5.37, 13.96], [-4.75, 5.48, 14.8], [-7.12, 4.11, 15.28], [-4.02, -1.48, 16.12], [-6.2, -2.74, 16.12], [-4.02, 4.22, 16.12], [-0.0, 2.74, 16.96], [-4.75, 5.48, 17.44], [-0.73, 1.48, 18.28], [-5.67, -1.37, 18.28], [-0.73, 4.0, 18.28], [-4.76, 0.01, 19.12], [-0.02, 2.75, 19.61], [-6.37, -2.85, 20.46], [-6.21, -0.02, 20.43], [-4.03, -1.29, 20.46], [-4.75, -2.74, 21.26], [-7.1, 4.12, 21.72], [-5.44, 4.1, 22.69], [-3.2, 5.58, 22.7], [-5.6, -1.45, 22.69], [-0.24, 2.82, 23.2], [-2.37, -1.37, 7.29], [-1.57, 5.38, 7.48], [-1.5, 0.06, 7.48], [-6.43, 2.78, 7.48], [-7.12, 1.37, 8.36], [-4.75, -0.0, 8.63], [-0.74, 4.2, 9.63], [-5.65, 1.37, 9.63], [-0.74, 6.76, 9.63], [-2.37, 6.85, 10.5], [-0.0, 5.48, 10.96], [-1.65, -0.11, 11.8], [-3.83, -1.37, 11.8], [-1.65, 5.6, 11.8], [-0.0, 8.23, 12.64], [-2.37, 6.85, 13.12], [-0.73, 6.97, 13.96], [-3.29, -0.0, 13.96], [-5.48, 1.26, 13.96], [-0.0, 5.48, 14.8], [-2.37, 4.11, 15.28], [-6.4, 2.63, 16.12], [-1.45, 5.48, 16.12], [-6.4, 0.11, 16.12], [-2.37, 6.85, 16.96], [-7.12, 1.37, 17.44], [-3.1, 5.6, 18.28], [-0.92, 6.85, 18.28], [-3.1, -0.11, 18.28], [-0.0, 8.21, 19.12], [-2.36, -1.35, 19.61], [-1.66, 5.39, 20.43], [-1.46, 0.03, 20.44], [-6.37, 2.86, 20.43], [-7.12, 1.37, 21.42], [-2.39, 4.14, 21.72], [-0.83, 4.25, 22.52], [-5.64, 1.27, 22.52], [-0.65, 6.82, 22.52], [-2.19, -1.2, 23.21], [-3.47, -0.83, 46.47], [-3.47, 3.59, 46.47], [-0.17, 5.5, 46.47], [-1.02, 3.16, 46.35], [-1.03, -0.4, 46.35], [-5.06, -2.74, 46.35], [-4.74, 1.38, 46.28], [-1.17, -0.66, 43.76], [-1.17, 3.42, 43.77], [-4.74, 1.38, 43.67], [-4.76, -2.74, 43.76], [-5.94, -0.69, 42.84], [-5.94, 3.44, 42.84], [-2.37, 5.49, 42.87], [-2.36, 1.38, 42.84], [-5.93, 3.44, 40.31], [-5.93, -0.68, 40.31], [-2.37, 1.38, 40.31], [-2.37, 5.49, 40.31], [-3.56, -0.68, 39.43], [-3.56, 3.44, 39.43], [-7.12, 1.38, 39.43], [-7.12, -2.73, 39.43], [-3.56, 3.44, 36.88], [-3.56, -0.68, 36.88], [-7.12, -2.73, 36.88], [-7.12, 1.38, 36.88], [-1.18, -0.68, 36.01], [-1.18, 3.44, 36.01], [-4.75, 1.38, 36.01], [-4.75, -2.73, 36.01], [-1.18, 3.44, 33.46], [-1.18, -0.68, 33.46], [-4.75, -2.73, 33.46], [-4.75, 1.38, 33.46], [-5.93, 3.44, 32.58], [-5.93, -0.68, 32.58], [-2.37, 1.38, 32.58], [-2.37, 5.49, 32.58], [-5.93, -0.68, 30.03], [-5.93, 3.44, 30.03], [-2.37, 5.49, 30.03], [-2.37, 1.38, 30.03], [-3.52, 3.42, 29.18], [-3.57, -0.64, 29.18], [-0.03, 1.35, 29.18], [-7.12, 1.38, 29.08], [-3.67, -0.39, 26.65], [-3.26, 3.39, 26.65], [-0.0, 5.49, 26.49], [-0.19, 1.15, 26.65], [-0.9, 3.28, 25.56], [-1.46, -0.84, 25.56], [-4.75, -2.73, 26.46], [-4.76, 1.71, 25.56], [-4.75, 5.48, 24.12]], "relaxed_positions_A": [[-4.75, 2.74, 7.29], [-3.95, 1.27, 7.48], [-3.87, 4.17, 7.48], [-1.68, 2.78, 7.48], [-2.37, 1.37, 8.36], [-7.12, 4.11, 8.63], [-3.11, 0.09, 9.63], [-0.9, 1.37, 9.63], [-3.11, 2.65, 9.63], [-4.75, 2.74, 10.5], [-2.37, 1.37, 10.96], [-4.02, 4.0, 11.8], [-6.2, 2.74, 11.8], [-4.02, 1.48, 11.8], [-2.37, 4.11, 12.64], [-4.75, 2.74, 13.12], [-3.1, 2.85, 13.96], [-5.67, 4.11, 13.96], [-0.73, 1.26, 13.96], [-2.37, 1.37, 14.8], [-4.75, 0.0, 15.28], [-1.65, 2.63, 16.12], [-3.83, 1.37, 16.12], [-1.65, 0.11, 16.12], [-4.75, 2.74, 16.96], [-2.37, 1.37, 17.44], [-5.48, 1.48, 18.28], [-3.29, 2.74, 18.28], [-5.48, 4.0, 18.28], [-2.36, 4.12, 19.11], [-4.74, 2.72, 19.6], [-4.0, 1.25, 20.44], [-3.85, 4.13, 20.46], [-1.67, 2.84, 20.44], [-2.37, 1.37, 21.46], [-4.76, -0.02, 21.72], [-3.2, 0.08, 22.61], [-0.84, 1.31, 22.61], [-3.08, 2.73, 22.61], [-4.69, 2.49, 23.2], [-7.12, -1.37, 7.29], [-6.32, -2.84, 7.48], [-6.25, 0.06, 7.48], [-4.05, -1.33, 7.48], [-4.75, 5.48, 8.36], [-2.37, 4.11, 8.63], [-5.49, 4.2, 9.63], [-3.27, 5.48, 9.63], [-5.49, -1.46, 9.63], [-7.12, -1.37, 10.5], [-4.75, -2.74, 10.96], [-6.4, -0.11, 11.8], [-1.45, 2.74, 11.8], [-6.4, -2.63, 11.8], [-4.75, 0.0, 12.64], [-7.12, -1.37, 13.12], [-5.48, -1.26, 13.96], [-0.92, 4.11, 13.96], [-3.1, 5.37, 13.96], [-4.75, 5.48, 14.8], [-7.12, 4.11, 15.28], [-4.02, -1.48, 16.12], [-6.2, -2.74, 16.12], [-4.02, 4.22, 16.12], [0.0, 2.74, 16.96], [-4.75, 5.48, 17.44], [-0.73, 1.48, 18.28], [-5.67, -1.37, 18.28], [-0.73, 4.0, 18.28], [-4.76, 0.01, 19.11], [-0.02, 2.75, 19.6], [-6.37, -2.85, 20.46], [-6.21, -0.02, 20.44], [-4.03, -1.28, 20.46], [-4.75, -2.74, 21.26], [-7.1, 4.12, 21.72], [-5.44, 4.1, 22.7], [-3.2, 5.57, 22.7], [-5.6, -1.45, 22.7], [-0.24, 2.82, 23.2], [-2.37, -1.37, 7.29], [-1.57, 5.38, 7.48], [-1.5, 0.06, 7.48], [-6.43, 2.78, 7.48], [-7.12, 1.37, 8.36], [-4.75, -0.0, 8.63], [-0.74, 4.2, 9.63], [-5.65, 1.37, 9.63], [-0.74, 6.76, 9.63], [-2.37, 6.85, 10.5], [-0.0, 5.48, 10.96], [-1.65, -0.11, 11.8], [-3.83, -1.37, 11.8], [-1.65, 5.6, 11.8], [0.0, 8.23, 12.64], [-2.37, 6.85, 13.12], [-0.73, 6.97, 13.96], [-3.29, 0.0, 13.96], [-5.48, 1.26, 13.96], [0.0, 5.48, 14.8], [-2.37, 4.11, 15.28], [-6.4, 2.63, 16.12], [-1.45, 5.48, 16.12], [-6.4, 0.11, 16.12], [-2.37, 6.85, 16.96], [-7.12, 1.37, 17.44], [-3.1, 5.6, 18.28], [-0.92, 6.85, 18.28], [-3.1, -0.11, 18.28], [-0.0, 8.21, 19.11], [-2.36, -1.35, 19.6], [-1.66, 5.39, 20.44], [-1.46, 0.02, 20.44], [-6.37, 2.86, 20.44], [-7.12, 1.37, 21.43], [-2.39, 4.13, 21.71], [-0.83, 4.26, 22.53], [-5.64, 1.26, 22.53], [-0.65, 6.82, 22.53], [-2.19, -1.2, 23.2], [-3.47, -0.83, 46.51], [-3.47, 3.59, 46.51], [-0.17, 5.5, 46.51], [-1.02, 3.17, 46.39], [-1.03, -0.4, 46.38], [-5.06, -2.74, 46.39], [-4.74, 1.38, 46.31], [-1.17, -0.66, 43.8], [-1.17, 3.42, 43.8], [-4.74, 1.38, 43.7], [-4.76, -2.73, 43.8], [-5.93, -0.69, 42.88], [-5.94, 3.44, 42.88], [-2.37, 5.49, 42.9], [-2.36, 1.38, 42.88], [-5.93, 3.44, 40.34], [-5.93, -0.68, 40.34], [-2.37, 1.38, 40.34], [-2.37, 5.49, 40.34], [-3.56, -0.68, 39.46], [-3.56, 3.44, 39.46], [-7.12, 1.38, 39.46], [-7.12, -2.73, 39.46], [-3.56, 3.44, 36.92], [-3.56, -0.68, 36.92], [-7.12, -2.73, 36.92], [-7.12, 1.38, 36.92], [-1.18, -0.68, 36.04], [-1.18, 3.44, 36.04], [-4.75, 1.38, 36.04], [-4.75, -2.73, 36.04], [-1.18, 3.44, 33.49], [-1.18, -0.68, 33.49], [-4.74, -2.73, 33.49], [-4.74, 1.38, 33.49], [-5.93, 3.44, 32.62], [-5.93, -0.68, 32.62], [-2.37, 1.38, 32.62], [-2.37, 5.49, 32.62], [-5.93, -0.68, 30.07], [-5.93, 3.44, 30.07], [-2.37, 5.49, 30.07], [-2.37, 1.38, 30.07], [-3.52, 3.43, 29.21], [-3.57, -0.64, 29.2], [-0.02, 1.35, 29.2], [-7.12, 1.38, 29.12], [-3.66, -0.38, 26.67], [-3.26, 3.37, 26.67], [-0.01, 5.49, 26.52], [-0.19, 1.14, 26.66], [-0.92, 3.29, 25.56], [-1.45, -0.84, 25.57], [-4.74, -2.74, 26.47], [-4.77, 1.69, 25.57], [-4.75, 5.48, 24.12]], "largest_force_eV_per_A": 0.048}, "notes_on_the_results": {"warnings": ["Alone, the slab of InP has states deep in its gap, as a face that isn't fully reconstructed does. Its bare levels, the dipole and the work may therefore be far from a real surface's, and so may the line-up where the crystals hardly bond.", "Alone, the slab of InP has rearranged, moving an atom of In by 2.7 Å. Its bare levels are that slab's, and the work is measured against it."]}, "run_times": ["structure search with the learned potential PET-MAD and D3 (176 atoms): 517 s on 16 vCPUs (AMD EPYC).", "r²SCAN+rVV10 potentials and edges of a bulk crystal in our DFT code, 2 runs (2 to 10 atoms): 8 to 13 s each on 16 vCPUs (AMD EPYC, Intel Xeon).", "HSE06 band edges of a bulk crystal in our DFT code, 2 runs (2 to 10 atoms): 19 to 20 s each on 16 vCPUs (Intel Xeon).", "r²SCAN+rVV10 relaxation of a slab in our DFT code, 5 runs (56 to 176 atoms): 34 to 255 s each on 16 vCPUs (AMD EPYC, Intel Xeon).", "r²SCAN+rVV10 single point of a slab in our DFT code, 5 runs (56 to 176 atoms): 46 to 324 s each on 16 vCPUs (AMD EPYC, Intel Xeon)."]}